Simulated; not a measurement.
{"series": "Local modes of Be_Al in α-Al₂O₃, by charge", "what_changes": "the charge", "about": "These values are gathered from the members' own records, and the series may have further members that aren't given here. A pair of members is compared in the methods that have both. The methods disagree on it if two put it in opposite orders, each by more than any stated margin, and it's otherwise too close to tell if one is within that margin. Signs are counted likewise. A percentage is null where the mean size is within the margin. Agreement between methods doesn't show that they're right.", "quantities": [{"quantity": "the harmonic wavenumber of the highest local vibrational mode of the defect's light atoms and their neighbours, in cm⁻¹", "methods_and_checks": ["Plane-wave PAW DFT in VASP, by finite displacements, in cells of 64 to 224 sites. Each method relaxes the defect itself, on one fixed lattice. A mode counts as local only outside the host's phonon bands, so a defect with none may still vibrate faster than one whose mode lies in a gap between them. Another method's value is for the mode that is highest in r²SCAN, though it may not be that method's own highest. It's r²SCAN's value times their ratio, which may be from a smaller cell or fewer k-points. A small v is a vacancy. For modes of heavier atoms, r²SCAN passed a check against 45 measured lines in semiconductors, with none in an oxide. It found no mode for one. Its harmonic values of the rest were 2.0% off on average and 9% at worst, and its changes between defects in one host were 8% off, with the right sign in 269 of the 270 that were over 3%. HSE06 was about 2% off, and PBEsol and RPBE 3 to 4% too low."], "members": [{"member": "-1", "note": "In r²SCAN no such mode was found."}, {"member": "0", "note": "In r²SCAN it lies 2% above the host's phonon bands, but so near them that the longest longitudinal optical waves, which the cell lacks, may reach it. The light atom with the largest share is Be (51%), which is nearest to O at 1.59 Å and O at 1.61 Å. A small gap between its levels may soften it.", "r²SCAN": 899.0, "HSE06": 922.0}, {"member": "+1", "note": "In r²SCAN it lies 5% above the host's phonon bands, but so near them that the longest longitudinal optical waves, which the cell lacks, may reach it. The light atom with the largest share is Be (58%), which is nearest to O at 1.59 Å and O at 1.59 Å.", "r²SCAN": 917.0, "HSE06": 940.0, "PBEsol": 897.0, "RPBE": 912.0}, {"member": "+2", "note": "In r²SCAN it lies 4% above the host's phonon bands, but so near them that the longest longitudinal optical waves, which the cell lacks, may reach it. The light atom with the largest share is Be (60%), which is nearest to O at 1.58 Å and O at 1.58 Å. Its spin is undecided.", "r²SCAN": 914.0, "HSE06": 932.0, "PBEsol": 898.0, "RPBE": 912.0}], "agreement": {"margin": 10.0, "all methods": {"on_each_member's_sign": {"agree": 3, "disagree": 0}, "on_each_pair's_order": {"agree": 1, "disagree": 0, "too_close_to_tell": 2}}, "HSE06 against r²SCAN": {"on_each_member's_sign": {"agree": 3, "disagree": 0}, "on_each_pair's_order": {"agree": 1, "disagree": 0, "too_close_to_tell": 2}, "mean_difference": 21.3, "mean_absolute_difference_as_percent_of_the_mean_size": 2.3, "mean_absolute_difference_in_changes_between_members_as_percent_of_their_mean_size": 27.8}, "PBEsol against r²SCAN": {"on_each_member's_sign": {"agree": 2, "disagree": 0}, "on_each_pair's_order": {"agree": 0, "disagree": 0, "too_close_to_tell": 1}, "mean_difference": -18.0, "mean_absolute_difference_as_percent_of_the_mean_size": 2.0, "mean_absolute_difference_in_changes_between_members_as_percent_of_their_mean_size": null}, "RPBE against r²SCAN": {"on_each_member's_sign": {"agree": 2, "disagree": 0}, "on_each_pair's_order": {"agree": 0, "disagree": 0, "too_close_to_tell": 1}, "mean_difference": -3.5, "mean_absolute_difference_as_percent_of_the_mean_size": 0.4, "mean_absolute_difference_in_changes_between_members_as_percent_of_their_mean_size": null}}}]}